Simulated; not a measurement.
{"property": "nucleation of a metal on a surface: a small cluster, flat against heaped", "metal": "Cu", "atoms": 2, "substrate": "TiN(111), with a full layer of F in the places of the next N", "series": ["Cu clusters on TiN(111), with a full layer of F in the places of the next N, by the number of atoms", "Clusters of 2 atoms on TiN(111), with a full layer of F in the places of the next N, by the metal", "Clusters of 2 Cu atoms, by the substrate"], "slab": "The slab was cut from the bulk crystal, with 7 atomic layers, of which 4 are Ti. The lowest 3 are held at the bulk's places. A held layer of O covers its back. Its cell has 108 atoms. The full, ordered layer is an idealised ending.", "method": "Plane-wave PAW DFT, with a dipole correction, a 3×3 k-mesh and 0.15 eV of Gaussian smearing, from which the energies are extrapolated to none. r²SCAN+rVV10 (cutoff 570 eV) chose the structures. RPBE (510 eV) and PBEsol (510 eV) relaxed those again wherever they give a value, with no wider search. All are on r²SCAN+rVV10's lattice. In the DFT code each final energy had a search for lower electronic states with collinear spins, which doesn't try every magnetic order. There is no spin–orbit, zero-point or thermal term, and no vibrations were calculated. The free atom is in each method's lowest state, which needn't be the real atom's.", "search": "The learned potentials PET-MAD-S v1.6.0 and PET-OMat-S v1.0.0 (with D3) and a third one relaxed 382 random, grown and altered starts, and any that split or came within 4.3 Å of its periodic image was dropped. r²SCAN+rVV10 at 450 eV on a 2×2 k-mesh shifted off Γ began to relax 8 of their low structures, and went on with 5, of which 3 had the full settings. A potential also chose some of the relaxations' steps, but every structure here ends on DFT's own forces (at most 0.06 eV/Å, or 0.08 in the other relaxed methods).", "definitions": "A cluster is heaped if an atom sits on top of others, or stands over 1.2 Å above one and clearly further from the slab, so an upright one counts. Any other is called flat, and can be tilted, puckered or even three-dimensional. Either may be a saddle. One under which a bond of the slab has parted counts apart, as reacted. Reactions, alloying and defects weren't searched for. But for their difference, the energies are of the lower of flat and heaped, and a positive binding is a gain.", "known_errors": "This method missed our own marks against measurements. In r²SCAN+rVV10, dimers' binding on metals had a median error of 47% (0.09 eV; always guessing the measured median gives 34%), too strong in 6 of 14, with the right sign in 10 of 11 changes over 0.1 eV. Lone atoms' binding, nearly all on metals, had a median error of 26% (0.53 eV; always guessing the measured median gives 15%), too strong in 21 of 26, with the right sign in 48 of 62 changes over 0.1 eV. Whether the flat cluster of six is the lower gave the observed wetting in 50 of 59 pairs, and wrongly said 'wets' in 9 and 'does not wet' in 0, while guessing that metals alone are wetted gets 50. No nitride, silica or passivated face was among these. A search of twice the effort from another seed, on 25 random pairs of this sort, ended over 0.1 eV lower for 8 of 129 structures and as much higher for 1 (by at most 1.2 eV, or 11% of that one's binding against free atoms). It found 6 forms that the first hadn't, and missed 3. With a denser mesh (and a metal one layer thicker) or a wider sheet, the binding per atom of 12 clusters of four against free atoms moved by at most 0.09 eV (2%). Heaped less flat moved by at most 0.11 eV (10% of its mean size), but for one case whose new search missed the lowest heap, by 2.0 eV.", "doubts": ["Some of these results are doubtful; see the notes after them."], "energies_eV": {"heaped less flat, for the whole cluster (positive if flat is lower)": {"r²SCAN+rVV10": -0.22, "RPBE": -0.02, "PBEsol": -0.24}, "binding per atom, against lone adatoms": {"r²SCAN+rVV10": 1.18, "RPBE": 1.03, "PBEsol": 1.21}, "binding of the last atom, against a lone adatom": {"r²SCAN+rVV10": 2.37, "RPBE": 2.07, "PBEsol": 2.43}, "energy per atom over the bulk metal": {"r²SCAN+rVV10": 2.74, "RPBE": 2.0, "PBEsol": 2.7}, "binding per atom, against free atoms": {"r²SCAN+rVV10": 1.4, "RPBE": 1.04, "PBEsol": 1.37}}, "agreement_on_the_sign": {"heaped less flat, for the whole cluster (positive if flat is lower)": "too close to tell, as a value is within 0.05 eV of zero", "binding per atom, against lone adatoms": "all 3 methods agree"}, "structures_in_r²SCAN+rVV10": {"surface_cell_ang": [[10.35, 0.0], [-5.17, 8.96]], "flat": {"shape": "a line", "raised_atoms": 0, "distances_between_neighbours_ang": [2.18], "each_atom's_nearest_in_the_slab_ang": ["F 2.74", "F 2.77"], "heights_over_the_clean_slab's_highest_atom_but_H_ang": [2.51, 2.63], "largest_move_of_a_slab_atom_but_H_ang": 0.04, "bader_charge_e": 0.11, "atoms'_Hirshfeld_moments_muB": [0.0, 0.0], "moment_of_the_cell_muB": 0.0, "work_function_eV": 4.42, "binding_within_the_cluster_lifted_off_and_frozen_eV": 2.26, "binding_of_that_frozen_cluster_to_the_slab_eV": 0.31, "distance_to_its_periodic_image_ang": 8.4, "atoms_from_its_middle_ang": ["Cu 0.12 1.08 -0.06", "Cu -0.12 -1.08 0.06"], "nearest_slab_atoms_ang": ["F -0.87 1.49 -2.58", "F -0.88 -1.56 -2.57", "F 1.75 -0.03 -2.59"]}, "heaped": {"shape": "a line", "raised_atoms": 1, "distances_between_neighbours_ang": [2.18], "each_atom's_nearest_in_the_slab_ang": ["F 2.04", "F 4.21"], "heights_over_the_clean_slab's_highest_atom_but_H_ang": [2.01, 4.14], "largest_move_of_a_slab_atom_but_H_ang": 0.07, "bader_charge_e": 0.1, "atoms'_Hirshfeld_moments_muB": [0.0, 0.0], "moment_of_the_cell_muB": 0.0, "work_function_eV": 4.51, "binding_within_the_cluster_lifted_off_and_frozen_eV": 2.26, "binding_of_that_frozen_cluster_to_the_slab_eV": 0.53, "distance_to_its_periodic_image_ang": 10.2, "atoms_from_its_middle_ang": ["Cu -0.18 0.13 -1.07", "Cu 0.18 -0.13 1.07"], "nearest_slab_atoms_ang": ["F -0.45 0.33 -3.08", "F 2.16 -1.16 -3.05"]}}, "lone_adatom": {"binding_against_the_free_atom_eV": {"r²SCAN+rVV10": 0.21, "RPBE": 0.01, "PBEsol": 0.16}, "in_r²SCAN+rVV10": {"each_atom's_nearest_in_the_slab_ang": ["F 2.33"], "heights_over_the_clean_slab's_highest_atom_but_H_ang": [2.16], "largest_move_of_a_slab_atom_but_H_ang": 0.04, "bader_charge_e": 0.1, "atoms'_Hirshfeld_moments_muB": [0.8], "moment_of_the_cell_muB": 1.0, "work_function_eV": 4.58}, "note": "It was searched both with and without a starting spin. PBEsol took the other search's structure, which is lower there."}, "free_atom's_unpaired_electrons": {"r²SCAN+rVV10": 1.0, "RPBE": 1.0, "PBEsol": 1.0}, "bulk_metal_cohesive_energy_eV": {"r²SCAN+rVV10": 4.14, "RPBE": 3.04, "PBEsol": 4.08}, "clean_slab_in_r²SCAN+rVV10": {"work_function_eV": 4.28}, "notes_on_the_results": {"doubts": ["The lone adatom is only metastable. A separate search found one that stretches or opens a bond of the surface, and is more strongly bound by 0.30 eV in r²SCAN+rVV10 (58% of its binding)."]}, "run_times": ["relaxations with a learned potential, and not DFT, 6 runs (109 to 110 atoms): 1 to 14 s each on one shared H100.", "search for a cluster's structures on the learned potential PET-MAD-S v1.6.0, 2 runs (109 to 110 atoms): 156 to 751 s each on 8 vCPUs (AMD EPYC, Intel Xeon).", "search for a cluster's structures on the learned potential PET-OMat-S v1.0.0, 2 runs (109 to 110 atoms): 185 to 638 s each on 8 vCPUs (AMD EPYC).", "r²SCAN+rVV10 points of a first look at a cluster, in the DFT code, 5 runs (109 to 110 atoms): 116 to 393 s each on 8 vCPUs (AMD EPYC, Intel Xeon).", "r²SCAN+rVV10 points of a first look at a cluster (first steps chosen on PET-MAD-S v1.6.0, corrected to them), in the DFT code, 4 runs (109 to 110 atoms): 102 to 238 s each on 8 vCPUs (AMD EPYC, Intel Xeon).", "r²SCAN+rVV10 points of a first look at a cluster (first steps chosen on PET-OMat-S v1.0.0, corrected to them), in the DFT code, 7 runs (109 to 110 atoms): 108 to 246 s each on 8 vCPUs (AMD EPYC, Intel Xeon).", "r²SCAN+rVV10 points that relax a cluster (first steps chosen on PET-MAD-S v1.6.0, corrected to them), in the DFT code, 3 runs (109 to 110 atoms): 67 to 260 s each on 8 vCPUs (AMD EPYC, Intel Xeon).", "r²SCAN+rVV10 points that relax a cluster (first steps chosen on PET-OMat-S v1.0.0, corrected to them), in the DFT code, 3 runs (109 to 110 atoms): 203 to 361 s each on 8 vCPUs (Intel Xeon).", "r²SCAN+rVV10 points that relax a cluster, with the search for lower states, in the DFT code, 2 runs (110 atoms): 494 to 496 s each on 32 vCPUs (AMD EPYC).", "r²SCAN+rVV10 points that relax a cluster, with the search for lower states (first steps chosen on PET-MAD-S v1.6.0, corrected to them), in the DFT code, 3 runs (109 to 110 atoms): 725 to 1,010 s each on 32 vCPUs (AMD EPYC, Intel Xeon).", "RPBE points that relax a cluster, with the search for lower states, in the DFT code (110 atoms): 352 s on 32 vCPUs (AMD EPYC).", "PBEsol points that relax a cluster, with the search for lower states, in the DFT code (110 atoms): 238 s on 32 vCPUs (AMD EPYC).", "r²SCAN+rVV10 single points of a cluster lifted off its slab, with the search for lower states, in the DFT code, 2 runs (2 atoms): 38 to 63 s each on 8 vCPUs (AMD EPYC, Intel Xeon).", "RPBE points that relax a cluster, with the search for lower states (first steps chosen on PET-MAD-S v1.6.0, corrected to them), in the DFT code, 2 runs (109 to 110 atoms): 303 to 341 s each on 32 vCPUs (AMD EPYC, Intel Xeon).", "PBEsol points that relax a cluster, with the search for lower states (first steps chosen on PET-MAD-S v1.6.0, corrected to them), in the DFT code, 2 runs (109 to 110 atoms): 191 to 358 s each on 32 vCPUs (AMD EPYC).", "r²SCAN+rVV10 relaxation of a clean slab (108 atoms): 663 s on 16 vCPUs (AMD EPYC).", "test of whether clusters break a slab's bonds, on the learned potential PET-MAD-S v1.6.0 (112 atoms): 175 s on 4 vCPUs (Intel Xeon).", "test of whether clusters break a slab's bonds, on the learned potential PET-OMat-S v1.0.0 (112 atoms): 99 s on 4 vCPUs (Intel Xeon).", "drawing of a cluster's random starts, 14 runs (109 to 114 atoms): 2 to 5 s each on 4 vCPUs (AMD EPYC).", "r²SCAN+rVV10 points that relax a cluster, in the DFT code (109 atoms): 266 s on 8 vCPUs (Intel Xeon).", "RPBE relaxation of a clean slab, 2 runs (108 atoms): 31 to 391 s each on 16 vCPUs (AMD EPYC).", "PBEsol relaxation of a clean slab, 2 runs (108 atoms): 29 to 458 s each on 16 vCPUs (AMD EPYC).", "r²SCAN+rVV10 points of a first look at a cluster, in the DFT code, 3 runs (109 atoms): 153 to 390 s each on 16 vCPUs (Intel Xeon).", "r²SCAN+rVV10 points of a first look at a cluster (first steps chosen on PET-MAD-S v1.6.0, corrected to them), in the DFT code, 2 runs (109 atoms): 192 to 252 s each on 16 vCPUs (AMD EPYC, Intel Xeon).", "r²SCAN+rVV10 points of a first look at a cluster (first steps chosen on PET-OMat-S v1.0.0, corrected to them), in the DFT code, 3 runs (109 atoms): 166 to 241 s each on 16 vCPUs (Intel Xeon).", "r²SCAN+rVV10 points that relax a cluster (first steps chosen on PET-OMat-S v1.0.0, corrected to them), in the DFT code, 2 runs (109 atoms): 119 to 201 s each on 16 vCPUs (AMD EPYC).", "r²SCAN+rVV10 points that relax a cluster, with the search for lower states (first steps chosen on PET-OMat-S v1.0.0, corrected to them), in the DFT code (109 atoms): 941 s on 32 vCPUs (Intel Xeon).", "RPBE points that relax a cluster, with the search for lower states (first steps chosen on PET-OMat-S v1.0.0, corrected to them), in the DFT code (109 atoms): 506 s on 32 vCPUs (Intel Xeon).", "PBEsol points that relax a cluster, with the search for lower states (first steps chosen on PET-OMat-S v1.0.0, corrected to them), in the DFT code (109 atoms): 518 s on 32 vCPUs (Intel Xeon).", "r²SCAN+rVV10 single point of a clean slab, with the search for lower states, in the DFT code (108 atoms): 564 s on 16 vCPUs (AMD EPYC).", "r²SCAN+rVV10 states of a free atom in the DFT code (1 atoms): 40 s on 8 vCPUs (AMD EPYC).", "r²SCAN+rVV10 relaxation of a bulk metal in the DFT code (1 atoms): 10 s on 8 vCPUs (AMD EPYC).", "RPBE single point of a clean slab, with the search for lower states, in the DFT code (108 atoms): 277 s on 16 vCPUs (AMD EPYC).", "RPBE states of a free atom in the DFT code (1 atoms): 12 s on 8 vCPUs (AMD EPYC).", "RPBE relaxation of a bulk metal in the DFT code (1 atoms): 8 s on 8 vCPUs (AMD EPYC).", "PBEsol single point of a clean slab, with the search for lower states, in the DFT code (108 atoms): 286 s on 16 vCPUs (AMD EPYC).", "PBEsol states of a free atom in the DFT code (1 atoms): 11 s on 8 vCPUs (AMD EPYC).", "PBEsol relaxation of a bulk metal in the DFT code (1 atoms): 8 s on 8 vCPUs (AMD EPYC)."]}